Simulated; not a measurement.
{"material": "P-62m TaN(11-20) on Fm-3m GeTe(100)", "family": "metals on semiconductors and insulators", "design": {"substrate": "GeTe Fm-3m", "film": "TaN", "fit": 1}, "method": "One abrupt interface between two stoichiometric slabs in vacuum, at 0 K, with the film strained to the substrate. Indices are on the axes of each space group's standard setting. Each crystal was relaxed beforehand in r²SCAN+rVV10 in VASP. The learned potential PET-MAD ranked its faces and endings, and with D3 chose the arrangement, and but for magnetic metals and some other magnets set the film's thinning and inner displacements and each slab's far face, which DFT holds as they are. r²SCAN+rVV10 in our DFT code (PAW, 480 eV, dipole correction) relaxed up to 6 Å on each side of the interface, and the same atoms of each slab alone, for up to three pairs of endings. The values are those of the pair with the highest work of separation less the cost of its two cuts, which is the potential's less what the bare slabs gain in DFT. That pair's bare film is then compared, by its shape, with a table, made once beforehand, of the substrates that this library's calculations relaxed for the same cut of its face. Here the most like of them lies clearly above the lowest in a cell that tiles this one, of those with no more paired anions. So the film is also started from that lowest slab, strained to fit, and relaxed and run in the same way as the search's. It ends 0.32 J/m² lower, so the work of separation, the film's bare levels and the dipole are that film's. Band edges are those of the unstrained bulk crystals in HSE06, plus any spin–orbit shift, lined up by the atoms' potentials in each slab's middle, and followed to the interface along any field there. The spin–orbit shifts of GeTe are HSE06's own, on that build. They're how far the whole zone's edges move, against the mean potential, when the coupling is turned on.", "check_against_measurements": {"summary": "The barriers were compared with published measurements on 249 pairs, whatever face was measured and with a pair's two barriers related by its measured gap, and were 0.45 eV off for electrons and 0.53 for holes (root mean square), with the largest misses on wide gaps. Their differences between two substrates under one metal beat predicting none, though for electrons only narrowly without the gaps of over 5 eV, but those between two metals on one substrate didn't: they were 0.44 eV off against 0.38, though 70% of those measured at 0.2 eV or more had the right sign. The works were compared with those of 62 pairs, mostly from liquid drops on ceramics or glass and then raised by 28% (the median by which the solid metals' calculated surface energies exceed their liquids' measured surface tensions), and were 0.76 J/m² too high on average, most of all on nitrides, SiC and diamond, and their differences were worse than predicting none (1.04 against 0.54 J/m²). The dipole is unchecked. Where two metals' barriers were calculated to differ by 0.65 eV or more, the measured difference was typically a third of that, so a ranking of metals is the calculation's, and may not hold in real contacts. The 25 electron barriers that were calculated at 0.6 eV or less, with 1.5 eV or more for holes, were 0.5 eV too low on average. About a fifth of the library was added after this comparison: most of its magnets, ordered alloys and semimetals, every crystal of over 24 atoms, and those with Pr, Nd or a noble gas. Eleven electron barriers with those metals, seven of them Cr's, were then 0.77 eV off, or 0.43 without Cr on BN, which was 2.2 eV too low. Three more were stopped unfinished.", "properties": {"electron barrier": {"bar": "missed, with an error in a change of substrate of 0.63 eV, against a bar of 0.40 and 1.31 for predicting no change", "least_change_taken_as_resolved": "0.65 eV"}, "hole barrier": {"bar": "missed, with an error in a change of substrate of 0.80 eV, against a bar of 0.40 and 1.71 for predicting no change", "least_change_taken_as_resolved": "0.8 eV"}}, "failed": {"a barrier's change between two metals on one substrate": "an error of 0.44 eV, against a bar of 0.40 and 0.38 for predicting no change", "work of separation": "an error in a change of 1.04 J/m², against a bar of 0.45 and 0.54 for predicting no change"}}, "known_limit": "Against measurements of liquid metals on crystals with a gap, this method's works of separation did worse than predicting no change. They are those of ideal, clean faces, and can be many times the measured ones, above all on diamond, SiC and nitrides. Our DFT code often warns that a k-mesh, which is shifted off Γ, lacks the crystal's symmetry. For 107 bulk crystals with that warning, the HSE06 gaps were within 0.1 eV of VASP's. Its effect on the slabs is untested.", "warnings": ["Nothing tests how far the two crystals would react in time, or whether this interface could be grown. Other faces, endings or oxygen contents can give very different values."], "caution": "Some of these results are doubtful; see the notes after them.", "substrate": {"formula": "GeTe", "space_group": "Fm-3m", "lattice_lengths_A": [5.945, 5.945, 5.945], "face": "(100)", "cells_in_the_ending": 1, "outer_planes_before_relaxing": "GeTe, GeTe at 3.0 Å", "on_the_relaxed_bare_face": "each element's outermost atom lies at a depth of 0.0 Å for Te and 0.2 Å for Ge", "hse06_gap_eV": 0.26, "r2scan_rvv10_gap_without_spin_orbit_coupling_eV": 0.12, "spin_orbit_coupling_included": true, "bare_ionisation_energy_eV": 4.29, "bare_electron_affinity_eV": 4.03}, "film": {"formula": "TaN", "space_group": "P-62m", "lattice_lengths_A": [5.193, 5.193, 2.905], "face": "(11-20)", "cells_in_the_ending": 1, "outer_planes_before_relaxing": "N₂, N at 0.5 Å, Ta₃ at 1.0 Å, N₂ at 2.6 Å", "on_the_relaxed_bare_face": "each element's outermost atom lies at a depth of 0.0 Å for N and 0.6 Å for Ta", "note": "The lattice lengths are the unstrained crystal's, and the bare levels the strained film's.", "bare_work_function_eV": 5.13}, "fit": "2 cells of TaN(11-20) on 3 of GeTe(100), with [0001] along [001], in 53.0 Å² and 108 atoms; the film is strained by +2.3% and −0.9% in the plane and −0.1% along its normal", "values": {"electron_barrier_eV": 0.67, "hole_barrier_eV": -0.4, "work_of_separation_J_per_m2": null, "shortest_distance_across_A": 1.99, "interface_dipole_eV": 0.43}, "standard_errors": {"electron_barrier_eV": 0.4, "hole_barrier_eV": 0.4, "interface_dipole_eV": 0.4}, "definitions": {"electron_barrier_eV": "The substrate's conduction edge less the Fermi level.", "hole_barrier_eV": "The Fermi level less the substrate's valence edge.", "work_of_separation_J_per_m2": "The energy to part the interface into two relaxed slabs, with the film still strained.", "shortest_distance_across_A": "The shortest distance between an atom of the substrate and one of the film.", "interface_dipole_eV": "How far joining raises the film's levels against the substrate's, from where a common vacuum level puts them.", "standard_errors": "Rough allowances for tied endings, a field in a slab, charge in r²SCAN's bands or a semimetal's gap on the k-mesh. They aren't statistical, and leave out the method's own error."}, "search": ["GeTe ends, before relaxing and in one cell of its face, in GeTe, GeTe at 3.0 Å", "TaN ends, before relaxing and in one cell of its face, in N₂, N at 0.5 Å, Ta₃ at 1.0 Å, N₂ at 2.6 Å"], "other_endings": [], "bonding": "shortest distance across 1.99 Å (N–Ge, the film's atom first); contacts within 1.17 times their covalent radii and 0.7 Å of both atoms' shortest: N–Ge 5.7 per nm² at 1.99–2.14 Å", "structure": {"cell_A": [[4.204, 4.204, 0.0], [-8.407, 4.204, 0.0], [0.0, 0.0, 48.0]], "symbols": "Ge Te Ge Te Ge Te Ge Te Ge Te Ge Te Ge Te Ge Te Ge Te Ge Te Ge Te Ge Te Ge Te Ge Te Ge Te Ge Te Ge Te Ge Te Ge Te Ge Te Ge Te Ge Te Ge Te Ge Te Ta Ta Ta N N N Ta Ta Ta N N N Ta Ta Ta N N N Ta Ta Ta N N N Ta Ta Ta N N N Ta Ta Ta N N N Ta Ta Ta N N N Ta Ta Ta N N N Ta Ta Ta N N N Ta Ta Ta N N N", "substrate_atoms": 48, "positions_from_the_learned_potential_A": [[-2.1, 6.47, 6.72], [-4.2, 4.08, 6.54], [-4.21, 4.3, 9.38], [-2.1, 6.2, 9.5], [-2.1, 6.31, 12.52], [-4.2, 4.2, 12.52], [-4.2, 4.2, 15.49], [-2.1, 6.31, 15.49], [-2.1, 6.31, 18.46], [-4.2, 4.2, 18.46], [-4.2, 4.2, 21.44], [-2.1, 6.31, 21.44], [-2.12, 6.59, 24.51], [-4.2, 4.21, 24.36], [-4.24, 3.41, 28.09], [-2.13, 6.05, 27.23], [2.1, 2.27, 6.72], [-4.2, 8.29, 6.54], [-0.0, 0.09, 9.38], [-6.3, 6.2, 9.5], [2.1, 2.1, 12.52], [0.0, 0.0, 12.52], [0.0, 0.0, 15.49], [2.1, 2.1, 15.49], [2.1, 2.1, 18.46], [0.0, 0.0, 18.46], [0.0, 0.0, 21.44], [2.1, 2.1, 21.44], [2.13, 2.38, 24.49], [0.0, 0.02, 24.36], [-4.18, 7.51, 28.31], [-6.21, 6.03, 27.26], [-2.1, 2.27, 6.72], [0.0, 4.08, 6.54], [-0.0, 4.3, 9.38], [-2.1, 2.0, 9.5], [-2.1, 2.1, 12.52], [0.0, 4.2, 12.52], [0.0, 4.2, 15.49], [-2.1, 2.1, 15.49], [-2.1, 2.1, 18.46], [0.0, 4.2, 18.46], [0.0, 4.2, 21.44], [-2.1, 2.1, 21.44], [-2.1, 2.37, 24.53], [0.01, 4.21, 24.37], [0.1, 3.31, 28.16], [-2.1, 1.87, 27.24], [1.01, 5.64, 41.46], [-4.26, 4.6, 41.06], [2.06, 2.48, 41.06], [-4.25, 6.7, 41.23], [-2.22, 4.66, 40.26], [2.12, 4.53, 40.25], [-4.25, 6.7, 38.83], [1.0, 3.55, 38.66], [-3.2, 3.54, 38.67], [1.0, 5.64, 38.11], [2.95, 3.69, 37.71], [-3.05, 5.49, 37.71], [1.0, 5.64, 36.12], [-4.25, 4.59, 36.1], [2.05, 2.49, 36.1], [-4.25, 6.69, 35.55], [-2.33, 4.76, 35.08], [2.23, 4.43, 35.08], [-4.25, 6.7, 33.52], [1.01, 3.54, 33.51], [-3.2, 3.54, 33.51], [1.01, 5.63, 32.91], [2.94, 3.72, 32.5], [-3.02, 5.47, 32.51], [1.03, 5.62, 30.88], [-4.22, 4.58, 30.9], [2.05, 2.51, 30.9], [-4.23, 6.7, 30.3], [-2.34, 4.76, 30.05], [2.23, 4.37, 30.02], [-1.1, 3.54, 41.46], [-2.16, 6.71, 41.06], [-0.04, 0.38, 41.06], [-6.35, 4.59, 41.23], [-4.32, 2.55, 40.26], [0.01, 2.43, 40.25], [-6.36, 4.6, 38.83], [-1.11, 1.45, 38.66], [-1.1, 5.64, 38.67], [-1.1, 3.54, 38.11], [0.85, 1.59, 37.71], [-5.15, 3.39, 37.71], [-1.1, 3.54, 36.12], [-2.15, 6.69, 36.1], [-0.05, 0.39, 36.1], [-6.35, 4.59, 35.55], [-4.43, 2.66, 35.08], [0.13, 2.33, 35.08], [-6.35, 4.6, 33.5], [-1.1, 1.44, 33.5], [-1.1, 5.64, 33.51], [-1.11, 3.55, 32.93], [0.8, 1.63, 32.49], [-5.11, 3.34, 32.5], [-1.11, 3.56, 30.91], [-2.11, 6.67, 30.89], [-0.05, 0.41, 30.86], [-6.34, 4.58, 30.38], [-4.42, 2.67, 29.95], [0.14, 2.32, 29.94]], "relaxed_positions_A": [[-2.1, 6.47, 6.72], [-4.2, 4.08, 6.54], [-4.21, 4.3, 9.38], [-2.1, 6.2, 9.5], [-2.1, 6.31, 12.52], [-4.2, 4.2, 12.52], [-4.2, 4.2, 15.49], [-2.1, 6.31, 15.49], [-2.1, 6.31, 18.46], [-4.2, 4.2, 18.46], [-4.2, 4.2, 21.44], [-2.1, 6.31, 21.44], [-2.11, 6.61, 24.54], [-4.19, 4.31, 24.36], [-4.25, 3.4, 28.13], [-2.13, 6.06, 27.25], [2.1, 2.27, 6.72], [-4.2, 8.29, 6.54], [-0.0, 0.09, 9.38], [-6.3, 6.2, 9.5], [2.1, 2.1, 12.52], [0.0, 0.0, 12.52], [0.0, 0.0, 15.49], [2.1, 2.1, 15.49], [2.1, 2.1, 18.46], [0.0, 0.0, 18.46], [0.0, 0.0, 21.44], [2.1, 2.1, 21.44], [2.13, 2.42, 24.52], [0.02, 0.1, 24.37], [-4.21, 7.53, 28.32], [-6.26, 6.07, 27.27], [-2.1, 2.27, 6.72], [0.0, 4.08, 6.54], [-0.0, 4.3, 9.38], [-2.1, 2.0, 9.5], [-2.1, 2.1, 12.52], [0.0, 4.2, 12.52], [0.0, 4.2, 15.49], [-2.1, 2.1, 15.49], [-2.1, 2.1, 18.46], [0.0, 4.2, 18.46], [0.0, 4.2, 21.44], [-2.1, 2.1, 21.44], [-2.1, 2.41, 24.57], [0.03, 4.31, 24.36], [0.1, 3.36, 28.28], [-2.07, 1.91, 27.28], [1.01, 5.6, 41.47], [-4.26, 4.57, 41.07], [2.06, 2.45, 41.07], [-4.25, 6.66, 41.24], [-2.21, 4.62, 40.27], [2.12, 4.5, 40.26], [-4.25, 6.66, 38.84], [1.0, 3.51, 38.67], [-3.19, 3.5, 38.67], [1.0, 5.61, 38.11], [2.95, 3.66, 37.72], [-3.05, 5.46, 37.72], [1.01, 5.61, 36.12], [-4.25, 4.56, 36.11], [2.05, 2.46, 36.11], [-4.25, 6.66, 35.56], [-2.33, 4.72, 35.09], [2.24, 4.39, 35.09], [-4.25, 6.66, 33.53], [1.01, 3.5, 33.52], [-3.21, 3.51, 33.52], [1.01, 5.6, 32.97], [2.93, 3.69, 32.51], [-3.02, 5.43, 32.51], [1.01, 5.57, 30.93], [-4.22, 4.54, 30.92], [2.04, 2.47, 30.92], [-4.23, 6.67, 30.28], [-2.34, 4.73, 30.05], [2.23, 4.33, 30.04], [-1.09, 3.5, 41.47], [-2.16, 6.67, 41.07], [-0.04, 0.35, 41.07], [-6.35, 4.56, 41.24], [-4.31, 2.52, 40.27], [0.02, 2.39, 40.26], [-6.35, 4.56, 38.84], [-1.1, 1.41, 38.67], [-1.09, 5.61, 38.67], [-1.1, 3.51, 38.11], [0.85, 1.56, 37.72], [-5.15, 3.36, 37.72], [-1.1, 3.51, 36.12], [-2.15, 6.66, 36.11], [-0.05, 0.36, 36.11], [-6.35, 4.56, 35.56], [-4.43, 2.62, 35.09], [0.13, 2.29, 35.09], [-6.35, 4.56, 33.51], [-1.09, 1.4, 33.51], [-1.1, 5.61, 33.52], [-1.1, 3.51, 32.99], [0.81, 1.6, 32.5], [-5.11, 3.3, 32.51], [-1.11, 3.54, 30.97], [-2.12, 6.64, 30.9], [-0.07, 0.4, 30.89], [-6.35, 4.54, 30.38], [-4.42, 2.62, 29.96], [0.15, 2.29, 29.98]], "largest_force_eV_per_A": 0.04}, "notes_on_the_results": {"warnings": ["Spin–orbit coupling may close or invert GeTe's gap, so its edges may be out by a few tenths of an eV.", "The Fermi level has reached r²SCAN's own valence band, whose carriers hold it back, so the barriers are less sure. The edges are read just behind the relaxed atoms.", "A negative barrier's size isn't reliable, since the edges were corrected after the charge had settled, and the k-mesh misses the band's extremum. It means that there is little or no barrier, and that the other is about the gap.", "The joined cell has rearranged, moving an atom of Ge in GeTe by 1.3 Å, and another search could end elsewhere.", "Alone, the slab of TaN has rearranged, moving an atom of Ta by 1.5 Å. Its bare levels are that slab's, and the work is measured against it.", "The joined cell is the search's own, and wasn't started again from the lower bare film, so it may not be the lowest. A lower one would have a higher work, and could have another line-up and dipole.", "The comparison with measurements had each search's own bare slabs and joined cell, so it doesn't test a work that is found this way.", "The comparison with measurements had no search of the whole zone, and took every spin–orbit shift from r²SCAN, so it doesn't test how the edges of GeTe are found here."], "why_null": "Values of work_of_separation_J_per_m2 that aren't known to be sound are left out."}, "run_times": ["structure search with the learned potential PET-MAD and D3 (108 atoms): 196 s on 16 vCPUs (AMD EPYC).", "r²SCAN+rVV10 potentials and edges of a bulk crystal in our DFT code (2 atoms): 3 s on 16 vCPUs (AMD EPYC).", "HSE06 band edges of a bulk crystal in our DFT code (2 atoms): 5 s on 16 vCPUs (AMD EPYC).", "r²SCAN+rVV10 relaxation of a slab in our DFT code, 3 runs (48 to 108 atoms): 39 to 385 s each on 16 vCPUs (AMD EPYC, Intel Xeon).", "r²SCAN+rVV10 single point of a slab in our DFT code, 3 runs (48 to 108 atoms): 55 to 225 s each on 16 vCPUs (Intel Xeon).", "r²SCAN+rVV10 relaxation of the film that starts from the table's slab in our DFT code (60 atoms): 189 s on 16 vCPUs (Intel Xeon).", "r²SCAN+rVV10 single point of the film that starts from the table's slab in our DFT code (60 atoms): 51 s on 16 vCPUs (Intel Xeon).", "HSE06 band edges of GeTe, at listed points and over the zone, in our DFT code (2 atoms): 10 s on 16 vCPUs (AMD EPYC).", "HSE06 band edges of GeTe over the zone, without and with spin–orbit coupling, each started from r²SCAN, in our DFT code (2 atoms): 27 s on 16 vCPUs (Intel Xeon)."]}